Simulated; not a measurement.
{"material": "P6/mmm SrAg₅(0001) on R-3 La₄Ti₃O₁₂(0001)", "family": "metals on semiconductors and insulators", "design": {"substrate": "La4Ti3O12", "film": "SrAg5", "fit": 1}, "method": "One abrupt interface between two stoichiometric slabs in vacuum, at 0 K, with the film strained to the substrate. Indices are on the axes of each space group's standard setting. Each crystal was relaxed beforehand in r²SCAN+rVV10 in VASP. The learned potential PET-MAD ranked its faces and endings, and with D3 chose the arrangement, and but for magnetic metals and some other magnets set the film's thinning and inner displacements and each slab's far face, which DFT holds as they are. r²SCAN+rVV10 in our DFT code (PAW, 480 eV, dipole correction) relaxed up to 6 Å on each side of the interface, and the same atoms of each slab alone, for up to three pairs of endings. The values are those of the pair with the highest work of separation less the cost of its two cuts, which is the potential's less what the bare slabs gain in DFT. Band edges are those of the unstrained bulk crystals in HSE06, plus any spin–orbit shift from r²SCAN in VASP, lined up by the atoms' potentials in each slab's middle, and followed to the interface along any field there.", "check_against_measurements": {"summary": "The barriers were compared with published measurements on 249 pairs, whatever face was measured and with a pair's two barriers related by its measured gap, and were 0.45 eV off for electrons and 0.53 for holes (root mean square), with the largest misses on wide gaps. Their differences between two substrates under one metal beat predicting none, though for electrons only narrowly without the gaps of over 5 eV, but those between two metals on one substrate didn't: they were 0.44 eV off against 0.38, though 70% of those measured at 0.2 eV or more had the right sign. The works were compared with those of 62 pairs, mostly from liquid drops on ceramics or glass and then raised by 28% (the median by which the solid metals' calculated surface energies exceed their liquids' measured surface tensions), and were 0.76 J/m² too high on average, most of all on nitrides, SiC and diamond, and their differences were worse than predicting none (1.04 against 0.54 J/m²). The dipole is unchecked. Where two metals' barriers were calculated to differ by 0.65 eV or more, the measured difference was typically a third of that, so a ranking of metals is the calculation's, and may not hold in real contacts. The 25 electron barriers that were calculated at 0.6 eV or less, with 1.5 eV or more for holes, were 0.5 eV too low on average. About a fifth of the library was added after this comparison: most of its magnets, ordered alloys and semimetals, every crystal of over 24 atoms, and those with Pr, Nd or a noble gas. Eleven electron barriers with those metals, seven of them Cr's, were then 0.77 eV off, or 0.43 without Cr on BN, which was 2.2 eV too low. Three more were stopped unfinished.", "properties": {"electron barrier": {"bar": "missed, with an error in a change of substrate of 0.63 eV, against a bar of 0.40 and 1.31 for predicting no change", "least_change_taken_as_resolved": "0.65 eV"}, "hole barrier": {"bar": "missed, with an error in a change of substrate of 0.80 eV, against a bar of 0.40 and 1.71 for predicting no change", "least_change_taken_as_resolved": "0.8 eV"}}, "failed": {"a barrier's change between two metals on one substrate": "an error of 0.44 eV, against a bar of 0.40 and 0.38 for predicting no change", "work of separation": "an error in a change of 1.04 J/m², against a bar of 0.45 and 0.54 for predicting no change"}}, "known_limit": "Against measurements of liquid metals on crystals with a gap, this method's works of separation did worse than predicting no change. They are those of ideal, clean faces, and can be many times the measured ones, above all on diamond, SiC and nitrides. Our DFT code often warns that a k-mesh, which is shifted off Γ, lacks the crystal's symmetry. For 107 bulk crystals with that warning, the HSE06 gaps were within 0.1 eV of VASP's. Its effect on the slabs is untested.", "warnings": ["Nothing tests how far the two crystals would react in time, or whether this interface could be grown. Other faces, endings or oxygen contents can give very different values."], "caution": "Some of these results are doubtful; see the notes after them.", "substrate": {"formula": "La4Ti3O12", "space_group": "R-3", "lattice_lengths_A": [5.55, 5.55, 26.082], "face": "(0001)", "cells_in_the_ending": 1, "outer_planes_before_relaxing": "La, O₃ at 0.3 Å, Ti at 1.1 Å, LaO₃ at 2.4 Å", "on_the_relaxed_bare_face": "each element's outermost atom lies at a depth of 0.0 Å for La, 0.0 Å for O and 0.8 Å for Ti", "hse06_gap_eV": 4.5, "r2scan_rvv10_gap_without_spin_orbit_coupling_eV": 3.38, "spin_orbit_coupling_included": true, "bare_ionisation_energy_eV": 6.13, "bare_electron_affinity_eV": 1.64}, "film": {"formula": "SrAg5", "space_group": "P6/mmm", "lattice_lengths_A": [5.697, 5.697, 4.548], "face": "(0001)", "cells_in_the_ending": 1, "outer_planes_before_relaxing": "SrAg₂, Ag₃ at 2.3 Å", "on_the_relaxed_bare_face": "each element's outermost atom lies at a depth of 0.0 Å for Ag and 0.2 Å for Sr", "note": "The lattice lengths are the unstrained crystal's, and the bare levels the strained film's.", "bare_work_function_eV": 3.79}, "fit": "1 cell of SrAg₅(0001) on 1 of La₄Ti₃O₁₂(0001), with [2-1-10] along [1-210], in 26.7 Å² and 75 atoms; the film is strained by −2.6% and −2.6% in the plane and +2.3% along its normal", "values": {"electron_barrier_eV": 0.39, "hole_barrier_eV": 4.1, "work_of_separation_J_per_m2": 1.35, "shortest_distance_across_A": 2.58, "interface_dipole_eV": 1.76}, "standard_errors": {"electron_barrier_eV": 0.2, "hole_barrier_eV": 0.2, "interface_dipole_eV": 0.2}, "definitions": {"electron_barrier_eV": "The substrate's conduction edge less the Fermi level.", "hole_barrier_eV": "The Fermi level less the substrate's valence edge.", "work_of_separation_J_per_m2": "The energy to part the interface into two relaxed slabs, with the film still strained.", "shortest_distance_across_A": "The shortest distance between an atom of the substrate and one of the film.", "interface_dipole_eV": "How far joining raises the film's levels against the substrate's, from where a common vacuum level puts them.", "standard_errors": "Rough allowances for tied endings, a field in a slab, charge in r²SCAN's bands or a semimetal's gap on the k-mesh. They aren't statistical, and leave out the method's own error."}, "search": ["the learned potential PET-MAD, with D3's dispersion, relaxed 32 placings of 2 pairs of endings, and has a work of separation of 1.47 J/m² for this one", "La₄Ti₃O₁₂ ends, before relaxing and in one cell of its face, in La, O₃ at 0.3 Å, Ti at 1.1 Å, LaO₃ at 2.4 Å", "SrAg₅ ends, before relaxing and in one cell of its face, in SrAg₂, Ag₃ at 2.3 Å"], "other_endings": ["in the same DFT with SrAg₅ ending in Ag₃, SrAg₂ at 2.3 Å, which ranks 0.39 J/m² behind: electron barrier 0.70 eV, hole barrier 3.80 eV, dipole +1.93 eV and work of separation 0.95 J/m², with a bare work function of 4.27 eV for SrAg₅ and Ag–O nearest across (its joined cell's furthest atom, of La, moved 0.13 Å)"], "bonding": "shortest distance across 2.58 Å (Sr–O, the film's atom first); contacts within 1.17 times their covalent radii and 0.7 Å of both atoms' shortest: Sr–O 11.2 per nm² at 2.58 Å, Ag–La 3.7 per nm² at 3.10 Å", "structure": {"cell_A": [[5.55, 0.0, 0.0], [-2.775, 4.806, 0.0], [0.0, 0.0, 51.84]], "symbols": "La O O O Ti La O O O Ti O O O La Ti O O O La La O O O Ti La O O O Ti O O O La Ti O O O La La O O O Ti La O O O Ti O O O La Ti O O O La Ag Ag Ag Sr Ag Ag Ag Ag Ag Sr Ag Ag Ag Ag Ag Sr Ag Ag", "substrate_atoms": 57, "positions_from_the_learned_potential_A": [[-0.0, 3.21, 6.73], [3.93, 0.42, 6.76], [1.17, 1.2, 6.76], [3.22, 3.19, 6.76], [2.77, 1.6, 7.54], [5.55, 0.0, 8.67], [1.53, 2.73, 8.88], [-1.19, 2.11, 8.88], [-0.36, 4.77, 8.87], [0.0, 3.2, 10.02], [-1.54, 3.71, 11.07], [1.22, 4.29, 11.06], [0.34, 1.61, 11.07], [2.77, 1.6, 11.17], [2.77, 4.81, 12.35], [4.31, 1.14, 13.17], [1.6, 0.5, 13.17], [2.41, 3.17, 13.17], [0.0, 3.2, 13.47], [2.77, 1.6, 15.17], [-1.54, 3.67, 15.47], [1.17, 4.3, 15.47], [0.37, 1.64, 15.47], [0.0, 0.0, 16.29], [-0.0, 3.2, 17.47], [4.32, 1.08, 17.59], [1.55, 0.52, 17.59], [2.45, 3.2, 17.59], [2.77, 1.6, 18.67], [1.23, 2.12, 19.74], [4.0, 2.68, 19.74], [3.1, 0.0, 19.74], [0.0, 0.0, 19.86], [-0.0, 3.2, 21.05], [-1.24, 4.34, 21.86], [1.6, 3.71, 21.86], [-0.37, 1.57, 21.86], [2.77, 1.6, 22.16], [-2.77, 4.81, 23.86], [1.24, 2.07, 24.16], [3.95, 2.7, 24.16], [3.14, 0.04, 24.16], [0.0, 3.2, 24.98], [2.78, 1.6, 26.11], [-1.23, 4.27, 26.3], [1.54, 3.73, 26.3], [-0.31, 1.61, 26.3], [0.0, 0.0, 27.31], [4.03, 0.51, 28.5], [1.21, 1.06, 28.49], [3.1, 3.24, 28.49], [0.0, 3.2, 28.57], [2.78, 1.6, 29.79], [1.56, 2.72, 30.61], [-1.19, 2.1, 30.61], [-0.36, 4.79, 30.61], [-2.77, 4.8, 30.54], [2.79, 3.22, 45.1], [4.17, 0.82, 45.11], [1.4, 0.82, 45.1], [0.02, 3.22, 42.92], [2.8, 1.62, 42.8], [0.02, 0.02, 42.8], [2.79, 3.22, 40.5], [4.18, 0.82, 40.5], [1.4, 0.82, 40.5], [0.02, 3.22, 38.11], [2.79, 1.61, 38.19], [0.02, 0.02, 38.18], [2.79, 3.21, 35.88], [4.17, 0.82, 35.87], [1.41, 0.82, 35.86], [0.01, 3.21, 32.59], [2.79, 1.63, 33.56], [-2.77, 4.8, 33.63]], "relaxed_positions_A": [[0.0, 3.21, 6.73], [3.93, 0.42, 6.76], [1.17, 1.2, 6.76], [3.22, 3.19, 6.76], [2.77, 1.6, 7.54], [5.55, 0.0, 8.67], [1.53, 2.73, 8.88], [-1.19, 2.11, 8.88], [-0.36, 4.77, 8.87], [0.0, 3.2, 10.02], [-1.54, 3.71, 11.07], [1.22, 4.29, 11.06], [0.34, 1.61, 11.07], [2.77, 1.6, 11.17], [2.77, 4.81, 12.35], [4.31, 1.14, 13.17], [1.6, 0.5, 13.17], [2.41, 3.17, 13.17], [0.0, 3.2, 13.47], [2.77, 1.6, 15.17], [-1.54, 3.67, 15.47], [1.17, 4.3, 15.47], [0.37, 1.64, 15.47], [0.0, 0.0, 16.29], [0.0, 3.2, 17.47], [4.32, 1.08, 17.59], [1.55, 0.52, 17.59], [2.45, 3.2, 17.59], [2.77, 1.6, 18.67], [1.23, 2.12, 19.74], [4.0, 2.68, 19.74], [3.1, 0.0, 19.74], [0.0, 0.0, 19.86], [0.0, 3.2, 21.05], [-1.24, 4.34, 21.86], [1.6, 3.71, 21.86], [-0.37, 1.57, 21.86], [2.77, 1.6, 22.16], [-2.77, 4.81, 23.86], [1.24, 2.07, 24.16], [3.95, 2.7, 24.16], [3.14, 0.04, 24.16], [0.0, 3.2, 24.98], [2.78, 1.6, 26.16], [-1.22, 4.28, 26.29], [1.55, 3.73, 26.28], [-0.32, 1.61, 26.28], [0.0, 0.0, 27.32], [4.01, 0.51, 28.46], [1.22, 1.08, 28.47], [3.1, 3.22, 28.47], [0.0, 3.2, 28.57], [2.78, 1.6, 29.78], [1.56, 2.73, 30.61], [-1.19, 2.09, 30.61], [-0.36, 4.79, 30.61], [-2.77, 4.81, 30.57], [2.77, 3.22, 45.18], [4.16, 0.82, 45.18], [1.38, 0.82, 45.17], [0.01, 3.22, 42.99], [2.78, 1.62, 42.87], [0.0, 0.02, 42.87], [2.78, 3.22, 40.57], [4.16, 0.82, 40.57], [1.39, 0.82, 40.57], [0.01, 3.22, 38.1], [2.79, 1.61, 38.26], [-0.01, 0.02, 38.23], [2.78, 3.21, 35.94], [4.16, 0.82, 35.93], [1.4, 0.81, 35.93], [0.01, 3.21, 32.6], [2.78, 1.61, 33.63], [-2.76, 4.8, 33.67]], "largest_force_eV_per_A": 0.013}, "notes_on_the_results": {"warnings": ["The Fermi level has reached r²SCAN's own conduction band, whose carriers hold it back, so the barriers are less sure. The edges are read just behind the relaxed atoms.", "The crystals have begun to react or mix, and the values include that. These atoms have lost at least half of their shortest bonds to their own crystal, and are bonded to the other: 1 Sr of SrAg₅ (from Ag to O)."]}, "run_times": ["structure search with the learned potential PET-MAD and D3 (75 atoms): 169 s on 16 vCPUs (AMD EPYC).", "r²SCAN+rVV10 potentials and edges of a bulk crystal in our DFT code (19 atoms): 8 s on 16 vCPUs (AMD EPYC).", "HSE06 band edges of a bulk crystal in our DFT code (19 atoms): 15 s on 60 vCPUs (AMD EPYC).", "r²SCAN+rVV10 relaxation of a slab in our DFT code, 5 runs (18 to 75 atoms): 35 to 697 s each on 16 vCPUs (AMD EPYC, Intel Xeon).", "r²SCAN+rVV10 single point of a slab in our DFT code, 5 runs (18 to 75 atoms): 46 to 461 s each on 16 vCPUs (AMD EPYC, Intel Xeon)."]}